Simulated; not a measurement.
{"material": "P4/mmm FePd(101) on R-3 CaSnO₃(0001)", "family": "metals on semiconductors and insulators", "design": {"substrate": "CaSnO3 R-3", "film": "FePd", "fit": 1}, "method": "Our DFT code. r²SCAN+rVV10 with PAW at 480 eV and a dipole correction, on two stoichiometric slabs that meet at one interface, in vacuum. A metal's slab is about 12 Å thick, and another's about 18 to 22 Å, or less in the densest crystals. The learned potential PET-MAD, with D3, thins the strained film, relaxes each slab's far face, and searches the placings of a few stored endings. It moves a magnetic metal, and some other magnets, only as a whole, and those thin as a usual metal does. For up to three pairs of endings, DFT then relaxes up to 6 Å on each side of the interface, with the rest of the film rigid, and the same atoms of each slab alone. The values are those of the pair with the highest work of separation less the cost of its two cuts, which is the potential's less what the bare slabs gain in DFT. Band edges are the unstrained bulk crystals' in HSE06, plus spin–orbit shifts from r²SCAN in VASP where an element is as heavy as Cu (in a magnet, only with Se, Br, Te or I). They are lined up by the atoms' potentials in each slab's middle, and followed to the interface along any field there. Where a metal's carriers enter r²SCAN's own bands, they are read just behind the relaxed atoms. The crystals were relaxed once beforehand in VASP's r²SCAN+rVV10, and PET-MAD ranked their faces.", "check_against_measurements": {"summary": "The barriers were compared with published measurements on 249 pairs, whatever face was measured and with a pair's two barriers related by its measured gap, and were 0.45 eV off for electrons and 0.53 for holes (root mean square), with the largest misses on wide gaps. Their differences between two substrates under one metal beat predicting none, though for electrons only narrowly without the gaps of over 5 eV, but those between two metals on one substrate didn't: they were 0.44 eV off against 0.38, though 70% of those measured at 0.2 eV or more had the right sign. The works were compared with those of 62 pairs, mostly from liquid drops on ceramics or glass and then raised by 28% (the median by which the solid metals' calculated surface energies exceed their liquids' measured surface tensions), and were 0.76 J/m² too high on average, most of all on nitrides, SiC and diamond, and their differences were worse than predicting none (1.04 against 0.54 J/m²). The dipole is unchecked. Where two metals' barriers were calculated to differ by 0.65 eV or more, the measured difference was typically a third of that, so a ranking of metals is the calculation's, and may not hold in real contacts. The 25 electron barriers that were calculated at 0.6 eV or less, with 1.5 eV or more for holes, were 0.5 eV too low on average. About a fifth of the library was added after this comparison: most of its magnets, ordered alloys and semimetals, every crystal of over 24 atoms, and those with Pr, Nd or a noble gas. Eleven electron barriers with those metals, seven of them Cr's, were then 0.77 eV off, or 0.43 without Cr on BN, which was 2.2 eV too low. Three more were stopped unfinished.", "properties": {"electron barrier": {"bar": "missed, with an error in a change of substrate of 0.63 eV, against a bar of 0.40 and 1.31 for predicting no change", "least_change_taken_as_resolved": "0.65 eV"}, "hole barrier": {"bar": "missed, with an error in a change of substrate of 0.80 eV, against a bar of 0.40 and 1.71 for predicting no change", "least_change_taken_as_resolved": "0.8 eV"}}, "failed": {"a barrier's change between two metals on one substrate": "an error of 0.44 eV, against a bar of 0.40 and 0.38 for predicting no change", "work of separation": "an error in a change of 1.04 J/m², against a bar of 0.45 and 0.54 for predicting no change"}}, "known_limit": "Against measurements of liquid metals on crystals with a gap, this method's works of separation did worse than predicting no change. They are those of ideal, clean faces, and can be many times the measured ones, above all on diamond, SiC and nitrides. Our DFT code often warns that a k-mesh, which is shifted off Γ, lacks the crystal's symmetry. For 107 bulk crystals with that warning, the HSE06 gaps were within 0.1 eV of VASP's. Its effect on the slabs is untested.", "no_result": "The electrons did not reach self-consistency.", "run_times": ["structure search with the learned potential PET-MAD and D3 (64 atoms): 148 s on 16 vCPUs (AMD EPYC).", "r²SCAN+rVV10 potentials and edges of a bulk crystal in our DFT code (10 atoms): 6 s on 16 vCPUs (AMD EPYC).", "HSE06 band edges of a bulk crystal in our DFT code (10 atoms): 25 s on 16 vCPUs (Intel Xeon).", "r²SCAN+rVV10 relaxation of a slab in our DFT code, with no result: 2,786 s on 16 vCPUs (AMD EPYC).", "r²SCAN+rVV10 relaxation of a slab in our DFT code, 2 runs (24 to 40 atoms): 31 to 87 s each on 16 vCPUs (AMD EPYC).", "r²SCAN+rVV10 single point of a slab in our DFT code, 2 runs (24 to 40 atoms): 110 to 247 s each on 16 vCPUs (Intel Xeon)."]}